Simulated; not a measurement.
{"reaction": "Pt(PF3)3 + CH4 → PtH(CH3)(PF3)3", "what": "Oxidative addition in the gas: the metal inserts into the C–H bond of CH4.", "about": "One reaction of two uncharged molecules in the gas. The first is a precursor for atomic layer or chemical vapour deposition, a fragment of one or the product of its earlier exchanges, and the other a co-reactant, etchant, by-product or radical that it may meet. Such reactions run where doses overlap, and are only analogues of those on a surface. The reaction was listed by rule, so the same pair may react faster in another way, and its molecules may never have been made. Each is taken as a monomer, though some, such as BH3 and many of Al's, dimerise. Formulas show which atoms are joined, and no multiple bonds.", "method": {"program": "PySCF 2.15.1, in Gaussian basis sets with density fitting. Elements beyond Kr have scalar-relativistic core potentials, and lighter ones no relativity.", "search": "The learned potential OrbMol-v2 searched each molecule's shapes, conformers and spins. It sought the path from random guesses with the bonds half made, and by drawing the free molecules together, and followed each saddle down on both sides. Isomers of one complex are taken to interconvert freely.", "structures": "The lowest few forms of each molecule and the lowest path's saddles were relaxed in ωB97X-D3(BJ), in def2-TZVP with def2-SVP on C and H. So were that path's intermediates, and the reactants' complex and the deepest one where the potential binds them by over 34 kJ/mol, in one whole spin. That functional also gave the harmonic vibrations (by finite differences), the dipoles, the Mayer bond orders and the Hirshfeld charges, whose free atoms are spherical, spin-restricted Hartree–Fock ones.", "energies": "Single points on those structures in def2-TZVPD, with no counterpoise correction. ωB97M-V is the main method, and each molecule has the spin that is lowest in it. Open shells are unrestricted, and so is a singlet saddle, pair's complex or molecule with a partly filled d shell, where ωB97X-D3(BJ) finds that lower. Those states were tested for stability only in that functional, from which the others start. The d⁰ molecules of Cr, Ru and Os were tested too, unless a doubt says otherwise, but are taken as open shells only where all four functionals prefer that by 8 kJ/mol or more, since exact exchange favours it. Other singlet molecules are restricted and untested. r²SCAN has no exact exchange, and usually puts barriers too low. Spin–orbit coupling is left out, but for the levels of free O, OH and halogen atoms, which are from separate first-order PBE0 runs in our DFT code.", "thermal_terms": "Ideal gases at 1 bar, of rigid rotors with unscaled harmonic vibrations, each in one conformer. The entropy of modes under about 100 cm⁻¹ is damped by Grimme's formula. All the methods share these terms.", "rates": "Transition-state theory from the free reactants over each saddle, with Eckart's tunnelling. That is in series with their meeting, as hard spheres 5 Å across, and with the products' parting, by detailed balance with such a meeting (or for a single product, with its falling apart at kT/h). They're forward rates, in the limit of high pressure, with any complex in a steady state. An error of 10 kJ/mol changes one eightfold at 300 °C. The shared entropies' error can be tenfold too, and isn't in the spread."}, "known_errors": ["Against measurements on small molecules, ωB97M-V missed three of our five marks. Its reaction enthalpies are off by 7 kJ/mol on average (8%) in 27 cases with no transition metal, which passed, and by 20 (24%) in 14 with one, which missed. Its 16 rates of abstraction are off threefold on average, which passed. Its 12 other rates are off twentyfold, and their changes between like cases by 106%, which missed. The worst are its only two of transition metals: Ti(NMe2)4 with NH3 is ten million times too slow, for no known reason, and Fe(CO)4 with H2, which changes spin, 20,000 times too fast. Its 20 activation energies are off by 7 kJ/mol (42%), which missed. In that order CCSD(T), which lacks that Ti case, is off by 6%, 16%, elevenfold, eightfold and 21%. Four more cases have no calculated rate. Nearly all the rates are of silanes and germanes, and none is of Mo, W, Ru, Rh or Ir, nor of an exchange between centres, a silylation, an addition to an oxo or a transfer of O.", "In 47 random cases with a rate, most of them small, a separate search from other random starts gave one over ten times higher in 1 (2%), by 300,000 times, and over ten times lower in 2.", "DFT refines only the potential's lowest saddle for a stage, unless that fails. "], "molecules": {"Pt(PF3)3": {"spin": "singlet", "charges_e": ["Pt -0.03"], "dipole_D": 0.01, "symmetry_number": 6}, "CH4": {"spin": "singlet", "reacting_bonds": ["C–H 1.10 Å, order 1.00"], "dipole_D": 0.0, "symmetry_number": 12}, "PtH(CH3)(PF3)3": {"spin": "singlet", "reacting_bonds": ["Pt–C 2.16 Å, order 0.72", "Pt–H 1.63 Å, order 0.74"], "charges_e": ["Pt +0.12"], "dipole_D": 0.2, "symmetry_number": 3}}, "the_parted_bond_in_the_product": "C–H 3.79 Å, order 0.12", "reaction_enthalpy_at_298_K_kJ_mol": {"ωB97M-V": 70.2, "PW6B95-D3(BJ)": 88.2, "PBE0-D3(BJ)": 68.2, "r²SCAN-D4": 62.2, "range": "26.0 kJ/mol, 36% of their mean size", "signs": "agree"}, "of_which_zero_point_kJ_mol": 2.0, "reaction_entropy_at_298_K_J_mol_K": -142.2, "ωB97M-V_reaction_free_energy_at_1_bar_kJ_mol": {"100 °C": 123.3, "200 °C": 137.4, "300 °C": 151.3, "400 °C": 164.8}, "paths": [{"whole_spin": "singlet", "tries": 128, "path": "The lowest found. A lower one may exist.", "stages": [{"saddle_between": "the reactants' complex and the product, by descents on the potential, whose saddle is like this one", "imaginary_mode_cm-1": "774i", "enthalpy_over_the_free_reactants_at_298_K_kJ_mol": {"ωB97M-V": 126.0, "PW6B95-D3(BJ)": 141.2, "PBE0-D3(BJ)": 123.2, "r²SCAN-D4": 118.8, "range": "22.4 kJ/mol, 18% of their mean size", "signs": "agree"}, "of_which_zero_point_kJ_mol": -2.5, "entropy_at_298_K_J_mol_K": -134.5, "parting": ["C–H 1.71 Å, order 0.34"], "forming": ["Pt–C 2.24 Å, order 0.58", "Pt–H 1.60 Å, order 0.59"], "charge_on_the_first_reactants_atoms_e": 0.08, "structure_Å": "Pt 0.00 0.00 0.00; F 0.89 1.96 2.48; P -0.27 1.64 1.49; F -0.55 3.10 0.98; F -1.42 1.56 2.54; F 1.04 0.95 -2.95; P -0.18 1.01 -1.98; F -0.44 2.55 -2.04; F -1.29 0.55 -2.98; F -2.49 -1.73 -1.30; P -1.57 -1.59 -0.05; F -2.68 -1.62 1.05; F -1.12 -3.08 0.07; C 2.11 -0.74 -0.19; H 2.21 -1.83 -0.19; H 0.90 -0.85 1.02; H 2.81 -0.31 0.53; H 2.37 -0.37 -1.19"}]}], "rates": {"°C": [100, 200, 300, 400], "log10_rate_constant_cm3_per_molecule_and_s": {"ωB97M-V": [-31.0, -27.2, -24.6, -22.8], "PW6B95-D3(BJ)": [-33.1, -28.8, -26.0, -24.0], "PBE0-D3(BJ)": [-30.6, -26.8, -24.4, -22.6], "r²SCAN-D4": [-29.9, -26.4, -24.0, -22.3], "range": [3.2, 2.4, 2.0, 1.7]}, "ωB97M-V_log10_chance_per_collision": [-21.7, -18.0, -15.5, -13.7], "ωB97M-V_limited_at_300_°C_by": "a saddle", "ωB97M-V_tunnelling_factor_at_the_highest_saddle": [1.5, 1.3, 1.2, 1.1]}, "doubts": ["A single product has to lose its energy in collisions, so at a reactor's low pressure the rate can be far lower, or the product may fall apart in another way.", "Some of these results are doubtful; see the notes after them."], "notes_on_the_results": {"doubts": ["The product's values are for its lowest isomer, whose new ligands are 180° apart. The path may end in a higher isomer that has them side by side, and no way between the two was sought."]}, "run_times": ["search over shapes, conformers and spins, with the learned potential OrbMol-v2, 3 runs (5 to 18 atoms): 9 to 59 s each on 4 vCPUs (AMD EPYC, Intel Xeon).", "ωB97X-D3(BJ) relaxations and vibrations, and single points in four functionals, in PySCF, 2 runs (13 to 18 atoms): 1,289 to 3,137 s each on 32 vCPUs (AMD EPYC).", "ωB97X-D3(BJ) relaxations and vibrations, and single points in four functionals, in PySCF (5 atoms): 15 s on 4 vCPUs (AMD EPYC).", "search for a reaction's path, with the learned potential OrbMol-v2, 2 runs (18 atoms): 393 to 427 s each on 16 vCPUs (AMD EPYC).", "ωB97X-D3(BJ) saddle search and vibrations, and single points in four functionals, in PySCF (18 atoms): 2,172 s on 32 vCPUs (AMD EPYC)."]}